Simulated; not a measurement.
{"formula": "RbAs2Se4", "space_group": "P-1", "property": "band gap", "method": {"name": "HSE06, without phonons or spin–orbit coupling, but for the values that name the coupling", "program": "dft", "known_error": "In our tests on 150 semiconductors to which it gave 1 to 4 eV, HSE06 missed the measured gap by 0.3 eV on average, and was up to about 1 eV too narrow in ionic ones."}, "notes": ["HSE06's band edges were sought on its k-mesh, at points where the ground state's bands lie at or near their edges, and where its own levels pointed to a narrower gap. So a place that symmetry doesn't fix is usually taken from those bands, and is only rough.", "Coordinates of k are in the reciprocal axes of the conventional cell."], "structure": {"cell": {"a": 6.579, "b": 6.474, "c": 9.414, "alpha": 87.33, "beta": 80.6, "gamma": 76.07}, "sites": [["Rb", "2i", 0.1709, 0.1775, 0.0663], ["As", "2i", 0.1849, 0.1478, 0.5487], ["As", "2i", 0.3996, 0.5886, 0.3279], ["Se", "2i", 0.0642, 0.677, 0.2392], ["Se", "2i", 0.1508, 0.7948, 0.6063], ["Se", "2i", 0.4113, 0.598, 0.9066], ["Se", "2i", 0.4821, 0.0876, 0.7173]], "relaxed_in": "r²SCAN+rVV10", "starting_structure": "a guess, made by putting other elements into another crystal's structure, and relaxing or resizing it with learned potentials"}, "values": {"band_gap_eV": 1.82, "gap_type": "indirect", "valence_top_at": "near k = (0.04, −0.01, 0.41)", "conduction_bottom_at": "near k = (0.35, 0.46, −0.39)", "least_direct_gap_eV": 2.16, "least_direct_gap_at": "near k = (−0.37, 0.28, 0.1)", "band_gap_with_spin_orbit_eV": 1.81}, "ground_state": {"method": "r²SCAN+rVV10", "program": "dft", "energy_above_hull_meV_per_atom": 5, "band_gap_eV": 1.33, "magnetic_order": "none"}, "notes_on_the_results": {"notes": ["The gap with spin–orbit coupling is HSE06's, less the 0.01 eV that the coupling takes from the gap in r²SCAN on this structure."]}, "run_times": {"this_property": ["HSE06 single point with band energies (14 atoms, 48 k-points, bands at 9 k-points): 45 s on 32 vCPUs (Intel Xeon).", "r²SCAN single point (14 atoms, 24 k-points): 14 s on 4 vCPUs (Intel Xeon).", "r²SCAN single point (14 atoms, 120 k-points): 14 s on 16 vCPUs (Intel Xeon).", "r²SCAN single point with band energies, 3 runs (14 atoms, 24 k-points): from 12 s to 24 s (both of those: bands at 75 k-points) on 16 vCPUs (Intel Xeon), summing to 57 s.", "r²SCAN+SOC single point with band energies (14 atoms, 24 k-points, with a search for the band edges over many further k-points): 66 s on 16 vCPUs (Intel Xeon).", "Together these used 61 vCPU-minutes.", "Of these, the runs added for a study of the band edges with spin–orbit coupling (methods run: r²SCAN, r²SCAN+SOC) used 37 vCPU-minutes.", "A calculation may also rest on runs that weren't added for it."]}}